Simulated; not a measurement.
{"formula": "TaNb3Se8", "space_group": "Pm", "property": "Bader charges", "method": {"name": "r²SCAN+rVV10, with Bader's analysis of the density", "program": "our DFT code", "known_error": "In our tests on over 100 crystals, our DFT code's and VASP's mean charges of an element differed by 0.01 e in the median, and by about 0.3 e at most, in perchlorates, where our DFT code's match a calculation with all the electrons."}, "notes": ["A Bader charge is not an oxidation state: in a salt it's usually smaller, and in an alloy it also counts how the atoms share the space.", "Our own script averages the atoms' charges, and gives any maximum of the density on a bond between two like atoms of a non-metal or metalloid to those atoms.", "The values leave out spin–orbit coupling.", "The remaining notes are on the crystal's structure and ground state.", "The ground state's band edges weren't searched for again with spin–orbit coupling, so its gap with that may be too wide. The ground state's two gaps alone don't show whether spin–orbit coupling has inverted the bands.", "r²SCAN+rVV10 can choose the wrong magnetic order, or give one to a crystal that really has none."], "caution": "The crystal's structure or ground state is in some doubt; see the notes after the results.", "structure": {"cell": {"a": 5.997, "b": 3.466, "c": 13.096, "beta": 98.81}, "sites": [["Ta", "1a", 0, 0, 0], ["Nb", "1a", 0.4962, 0, 0.4999], ["Nb", "1b", 0.495, 0.5, 0.9999], ["Nb", "1b", 0.9989, 0.5, 0.5], ["Se", "1a", 0.2846, 0, 0.87], ["Se", "1a", 0.3716, 0, 0.1295], ["Se", "1a", 0.7874, 0, 0.3712], ["Se", "1a", 0.8732, 0, 0.6282], ["Se", "1b", 0.2865, 0.5, 0.3701], ["Se", "1b", 0.3734, 0.5, 0.6294], ["Se", "1b", 0.7891, 0.5, 0.8719], ["Se", "1b", 0.8744, 0.5, 0.1276]], "relaxed_in": "r²SCAN+rVV10", "starting_structure": "a guess, made by putting other elements into another crystal's structure, and relaxing or resizing it with learned potentials"}, "values": {"mean_charges_e": {"Ta": 1.67, "Nb": 1.52, "Se": -0.78}, "mean_basin_volumes_Å3": {"Ta": 13.9, "Nb": 13.9, "Se": 26.7}}, "ground_state": {"method": "r²SCAN+rVV10", "program": "our DFT code", "energy_above_hull_meV_per_atom": 0, "magnetic_order": "antiferromagnetic"}, "notes_on_the_results": {"notes": ["The remaining notes are on the crystal's structure and ground state.", "Calculated moments can open a gap as narrow as this crystal's in one that is really a metal, as r²SCAN's do in TaSe₂, though a real gap may also be wider."]}, "run_times": {"this_property": ["Our DFT code, r²SCAN+rVV10 single point with Bader charges (24 atoms, 160 k-points, spin-polarised): 3.5 min on 16 vCPUs (AMD EPYC)."]}}